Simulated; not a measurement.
{"material": "Pm-3m BaMoO₃(110) on Pca2₁ ZrO₂(110)", "family": "metals on semiconductors and insulators", "design": {"substrate": "ZrO2 Pca2_1", "film": "BaMoO3", "fit": 1}, "method": "One abrupt interface between two stoichiometric slabs in vacuum, at 0 K, with the film strained to the substrate. Indices are on the axes of each space group's standard setting. Each crystal was relaxed beforehand in r²SCAN+rVV10 in VASP. The learned potential PET-MAD ranked its faces and endings, and with D3 chose the arrangement, and but for magnetic metals and some other magnets set the film's thinning and inner displacements and each slab's far face, which DFT holds as they are. r²SCAN+rVV10 in our DFT code (PAW, 480 eV, dipole correction) relaxed up to 6 Å on each side of the interface, and the same atoms of each slab alone, for up to three pairs of endings. The values are those of the pair with the highest work of separation less the cost of its two cuts, which is the potential's less what the bare slabs gain in DFT. Band edges are those of the unstrained bulk crystals in HSE06, plus any spin–orbit shift from r²SCAN in VASP, lined up by the atoms' potentials in each slab's middle, and followed to the interface along any field there.", "check_against_measurements": {"summary": "The barriers were compared with published measurements on 249 pairs, whatever face was measured and with a pair's two barriers related by its measured gap, and were 0.45 eV off for electrons and 0.53 for holes (root mean square), with the largest misses on wide gaps. Their differences between two substrates under one metal beat predicting none, though for electrons only narrowly without the gaps of over 5 eV, but those between two metals on one substrate didn't: they were 0.44 eV off against 0.38, though 70% of those measured at 0.2 eV or more had the right sign. The works were compared with those of 62 pairs, mostly from liquid drops on ceramics or glass and then raised by 28% (the median by which the solid metals' calculated surface energies exceed their liquids' measured surface tensions), and were 0.76 J/m² too high on average, most of all on nitrides, SiC and diamond, and their differences were worse than predicting none (1.04 against 0.54 J/m²). The dipole is unchecked. Where two metals' barriers were calculated to differ by 0.65 eV or more, the measured difference was typically a third of that, so a ranking of metals is the calculation's, and may not hold in real contacts. The 25 electron barriers that were calculated at 0.6 eV or less, with 1.5 eV or more for holes, were 0.5 eV too low on average. About a fifth of the library was added after this comparison: most of its magnets, ordered alloys and semimetals, every crystal of over 24 atoms, and those with Pr, Nd or a noble gas. Eleven electron barriers with those metals, seven of them Cr's, were then 0.77 eV off, or 0.43 without Cr on BN, which was 2.2 eV too low. Three more were stopped unfinished.", "properties": {"electron barrier": {"bar": "missed, with an error in a change of substrate of 0.63 eV, against a bar of 0.40 and 1.31 for predicting no change", "least_change_taken_as_resolved": "0.65 eV"}, "hole barrier": {"bar": "missed, with an error in a change of substrate of 0.80 eV, against a bar of 0.40 and 1.71 for predicting no change", "least_change_taken_as_resolved": "0.8 eV"}}, "failed": {"a barrier's change between two metals on one substrate": "an error of 0.44 eV, against a bar of 0.40 and 0.38 for predicting no change", "work of separation": "an error in a change of 1.04 J/m², against a bar of 0.45 and 0.54 for predicting no change"}}, "known_limit": "Against measurements of liquid metals on crystals with a gap, this method's works of separation did worse than predicting no change. They are those of ideal, clean faces, and can be many times the measured ones, above all on diamond, SiC and nitrides.", "warnings": ["Nothing tests how far the two crystals would react in time, or whether this interface could be grown. Other faces, endings or oxygen contents can give very different values."], "caution": "Some of these results are doubtful; see the notes after them.", "substrate": {"formula": "ZrO2", "space_group": "Pca2_1", "lattice_lengths_A": [5.272, 5.064, 5.085], "face": "(110)", "cells_in_the_ending": 1, "outer_planes_before_relaxing": "ZrO₃, Zr at 0.4 Å, O at 0.9 Å, O at 1.3 Å", "on_the_relaxed_bare_face": "each element's outermost atom lies at a depth of 0.0 Å for O and 0.4 Å for Zr", "hse06_gap_eV": 5.5, "r2scan_rvv10_gap_without_spin_orbit_coupling_eV": 4.39, "spin_orbit_coupling_included": true, "bare_ionisation_energy_eV": 6.95, "bare_electron_affinity_eV": 1.45}, "film": {"formula": "BaMoO3", "space_group": "Pm-3m", "lattice_lengths_A": [4.03, 4.03, 4.03], "face": "(110)", "cells_in_the_ending": 1, "outer_planes_before_relaxing": "O, BaMoO at 1.4 Å, O₂ at 2.8 Å (the cut goes through a plane of O₂, and leaves it partly filled, with O)", "on_the_relaxed_bare_face": "each element's outermost atom lies at a depth of 0.0 Å for O, 1.1 Å for Ba and 1.2 Å for Mo", "note": "The lattice lengths are the unstrained crystal's, and the bare levels the strained film's.", "bare_work_function_eV": 3.26}, "fit": "3 cells of BaMoO₃(110) on 2 of ZrO₂(110), with [1-11] along [1-10], in 74.3 Å² and 195 atoms; the film is strained by +4.7% and +3.0% in the plane and −2.6% along its normal", "values": {"electron_barrier_eV": 1.81, "hole_barrier_eV": 3.69, "work_of_separation_J_per_m2": 2.03, "shortest_distance_across_A": 2.0, "interface_dipole_eV": -0.0}, "standard_errors": {"work_of_separation_J_per_m2": 0.02, "electron_barrier_eV": 0.41, "hole_barrier_eV": 0.41, "interface_dipole_eV": 0.36, "shortest_distance_across_A": 0.03}, "definitions": {"electron_barrier_eV": "The substrate's conduction edge less the Fermi level.", "hole_barrier_eV": "The Fermi level less the substrate's valence edge.", "work_of_separation_J_per_m2": "The energy to part the interface into two relaxed slabs, with the film still strained.", "shortest_distance_across_A": "The shortest distance between an atom of the substrate and one of the film.", "interface_dipole_eV": "How far joining raises the film's levels against the substrate's, from where a common vacuum level puts them.", "standard_errors": "Rough allowances for tied endings, a field in a slab, charge in r²SCAN's bands or a semimetal's gap on the k-mesh. They aren't statistical, and leave out the method's own error."}, "search": ["the learned potential PET-MAD, with D3's dispersion, relaxed 64 placings of 2 pairs of endings, and has a work of separation of 2.08 J/m² for this one", "ZrO₂ ends, before relaxing and in one cell of its face, in ZrO₃, Zr at 0.4 Å, O at 0.9 Å, O at 1.3 Å", "BaMoO₃ ends, before relaxing and in one cell of its face, in O, BaMoO at 1.4 Å, O₂ at 2.8 Å (the cut goes through a plane of O₂, and leaves it partly filled, with O)"], "other_endings": ["in the same DFT with ZrO₂ ending in O, Zr₂O at 0.6 Å, O₂ at 0.9 Å, ZrO₃ at 2.4 Å, which ranks 0.18 J/m² behind: electron barrier 1.00 eV, hole barrier 4.50 eV, dipole +0.71 eV and work of separation 2.00 J/m², with a bare ionisation energy of 7.05 eV for ZrO₂ and O–Zr nearest across (its joined cell's furthest atom, of O, moved 2.54 Å; less sure, for a rearranged joined cell and the start of a reaction or of mixing)", "another pair of endings ties with the first, in this ranking or in the potential's alone, so its values could have come first"], "bonding": "shortest distance across 2.00 Å (Mo–O, the film's atom first); contacts within 1.17 times their covalent radii and 0.7 Å of both atoms' shortest: Mo–O 1.3 per nm² at 2.00 Å, O–Zr 4.0 per nm² at 2.01–2.06 Å, Ba–O 4.0 per nm² at 2.59–3.11 Å", "structure": {"cell_A": [[0.0, 7.31, 0.0], [-10.171, 0.0, 0.0], [0.0, 0.0, 46.08]], "symbols": "O O O Zr Zr O O Zr Zr O O O O O O Zr Zr O O Zr Zr O O O O O O Zr Zr O O Zr Zr O O O O O O Zr Zr O O Zr Zr O O O O O O Zr Zr O O Zr Zr O O O O O O Zr Zr O O Zr Zr O O O O O O Zr Zr O O Zr Zr O O O O O O Zr Zr O O Zr Zr O O O O O O Zr Zr O O Zr Zr O O O O O O Zr Zr O O Zr Zr O O O O Ba Mo O O O Ba Mo O O O Ba Mo O O O Ba Mo O O O Ba Mo O O O Ba Mo O O O Ba Mo O O O Ba Mo O O O Ba Mo O O O Ba Mo O O O Ba Mo O O O Ba Mo O O O Ba Mo O O O Ba Mo O O O Ba Mo O O", "substrate_atoms": 120, "positions_from_the_learned_potential_A": [[-3.87, 3.36, 7.07], [-1.64, 0.46, 7.1], [-1.23, 3.26, 7.28], [-5.05, 4.95, 7.52], [-5.15, 1.58, 7.55], [-4.23, 6.87, 7.61], [-1.77, 5.37, 8.43], [-2.53, 3.38, 8.85], [-2.52, 7.21, 8.87], [-3.81, 1.69, 9.18], [-4.31, 4.56, 9.29], [-1.24, 1.62, 9.3], [-3.82, 6.86, 10.67], [-1.82, 3.97, 10.72], [-1.27, 6.76, 10.83], [-5.06, 1.26, 10.98], [-5.1, 5.09, 11.13], [-4.37, 3.1, 11.58], [-1.83, 1.59, 12.04], [-2.53, 6.93, 12.55], [-2.53, 3.4, 12.67], [-3.81, 5.25, 12.8], [-4.38, 0.7, 12.89], [-1.27, 5.11, 12.93], [-3.81, 3.08, 14.34], [-1.83, 0.18, 14.38], [-1.27, 2.94, 14.47], [-5.08, 4.8, 14.6], [-5.08, 1.26, 14.72], [-4.38, 6.6, 15.24], [-1.83, 5.1, 15.69], [-2.53, 3.13, 16.2], [-2.53, 6.9, 16.33], [-3.81, 1.45, 16.45], [-4.38, 4.2, 16.55], [-1.27, 1.31, 16.58], [-3.81, 6.58, 18.0], [-1.83, 3.69, 18.03], [-1.27, 6.45, 18.12], [-5.08, 0.99, 18.25], [-5.08, 4.77, 18.38], [-4.38, 2.8, 18.89], [-1.81, 1.31, 19.35], [-2.53, 6.65, 19.83], [-2.55, 3.11, 19.96], [-3.84, 4.98, 20.08], [-4.28, 0.51, 20.29], [-1.29, 4.79, 20.25], [-3.78, 3.04, 21.94], [-1.74, 7.13, 21.65], [-1.22, 2.59, 21.73], [-5.17, 4.59, 21.81], [-5.04, 0.98, 22.16], [-4.27, 6.25, 22.59], [-1.71, 4.75, 23.14], [-2.3, 2.68, 23.49], [-2.5, 6.59, 23.52], [-3.69, 1.18, 23.74], [-3.29, 5.89, 25.36], [-1.22, 0.92, 23.95], [-8.96, 3.36, 7.07], [-6.73, 0.46, 7.1], [-6.32, 3.26, 7.28], [-10.13, 4.95, 7.52], [-0.07, 1.58, 7.55], [-9.32, 6.87, 7.61], [-6.86, 5.37, 8.43], [-7.62, 3.38, 8.85], [-7.6, 7.21, 8.87], [-8.89, 1.69, 9.18], [-9.4, 4.56, 9.29], [-6.33, 1.62, 9.3], [-8.91, 6.86, 10.67], [-6.91, 3.97, 10.72], [-6.36, 6.76, 10.83], [-10.14, 1.26, 10.98], [-0.02, 5.09, 11.13], [-9.46, 3.1, 11.58], [-6.92, 1.59, 12.04], [-7.62, 6.93, 12.55], [-7.62, 3.4, 12.67], [-8.9, 5.25, 12.8], [-9.46, 0.7, 12.89], [-6.36, 5.11, 12.93], [-8.9, 3.08, 14.34], [-6.92, 0.18, 14.38], [-6.36, 2.94, 14.47], [-10.16, 4.8, 14.6], [-10.16, 1.26, 14.72], [-9.46, 6.6, 15.24], [-6.92, 5.1, 15.69], [-7.62, 3.13, 16.2], [-7.62, 6.9, 16.33], [-8.9, 1.45, 16.45], [-9.46, 4.2, 16.55], [-6.36, 1.31, 16.58], [-8.9, 6.58, 18.0], [-6.92, 3.69, 18.03], [-6.36, 6.45, 18.12], [-10.16, 0.99, 18.25], [-10.16, 4.77, 18.38], [-9.46, 2.8, 18.89], [-6.89, 1.28, 19.35], [-7.63, 6.62, 19.81], [-7.64, 3.06, 19.92], [-8.9, 4.95, 20.09], [-9.4, 0.42, 20.19], [-6.38, 4.79, 20.22], [-8.84, 2.77, 21.59], [-6.74, 7.06, 21.63], [-6.3, 2.66, 21.78], [-10.11, 4.44, 21.94], [-10.11, 0.94, 22.03], [-9.37, 6.27, 22.45], [-6.6, 4.83, 23.3], [-7.6, 2.79, 23.46], [-7.65, 6.67, 23.49], [-8.8, 1.13, 23.6], [-9.32, 3.82, 23.78], [-6.32, 0.88, 23.95], [-1.89, 3.46, 39.01], [-2.63, 0.96, 37.76], [-2.5, 4.5, 37.72], [-1.0, 5.79, 37.69], [-3.54, 5.87, 36.49], [-1.86, 3.43, 36.26], [-0.99, 5.88, 34.93], [-4.36, 7.04, 34.97], [-2.65, 0.94, 35.01], [-1.81, 3.38, 33.59], [-3.51, 5.82, 33.59], [-2.66, 0.95, 32.2], [-2.66, 4.6, 32.2], [-0.96, 5.82, 32.2], [-3.51, 5.82, 30.82], [-1.8, 3.39, 30.82], [-1.0, 5.84, 29.46], [-4.36, 7.02, 29.39], [-2.66, 0.96, 29.4], [-1.82, 3.41, 28.07], [-3.5, 5.83, 28.06], [-2.69, 0.98, 26.64], [-2.69, 4.6, 26.7], [-0.84, 5.87, 26.69], [-2.0, 3.27, 25.42], [-5.28, 1.02, 39.01], [-6.02, 5.83, 37.76], [-5.89, 2.06, 37.72], [-4.39, 3.35, 37.69], [-6.93, 3.43, 36.49], [-5.25, 1.0, 36.26], [-4.38, 3.44, 34.93], [-7.75, 4.61, 34.97], [-6.04, 5.81, 35.01], [-5.2, 0.95, 33.59], [-6.9, 3.38, 33.59], [-6.05, 5.82, 32.2], [-6.05, 2.17, 32.2], [-4.35, 3.38, 32.2], [-6.9, 3.39, 30.83], [-5.22, 0.96, 30.78], [-4.34, 3.37, 29.46], [-7.75, 4.59, 29.44], [-6.05, 5.81, 29.4], [-5.19, 0.89, 27.94], [-6.87, 3.36, 28.11], [-5.92, 5.65, 26.42], [-6.21, 2.19, 26.79], [-4.4, 3.43, 26.73], [-7.0, 3.23, 25.43], [-8.67, 5.89, 39.01], [-9.41, 3.39, 37.76], [-9.28, 6.93, 37.72], [-7.78, 0.92, 37.69], [-0.15, 1.0, 36.49], [-8.64, 5.87, 36.26], [-7.77, 1.0, 34.93], [-0.97, 2.17, 34.97], [-9.44, 3.38, 35.01], [-8.59, 5.82, 33.59], [-0.12, 0.95, 33.59], [-9.44, 3.38, 32.2], [-9.44, 7.04, 32.2], [-7.74, 0.95, 32.2], [-0.1, 0.94, 30.78], [-8.59, 5.82, 30.82], [-7.75, 0.94, 29.5], [-0.94, 2.21, 29.38], [-9.44, 3.39, 29.41], [-8.57, 5.82, 28.09], [-0.13, 0.99, 27.93], [-9.59, 3.53, 26.31], [-9.33, 6.97, 26.81], [-7.74, 0.97, 26.81], [-8.4, 6.12, 25.38]], "relaxed_positions_A": [[-3.87, 3.36, 7.07], [-1.64, 0.46, 7.1], [-1.23, 3.26, 7.28], [-5.05, 4.95, 7.52], [-5.15, 1.58, 7.55], [-4.23, 6.87, 7.61], [-1.77, 5.37, 8.43], [-2.53, 3.38, 8.85], [-2.52, 7.21, 8.87], [-3.81, 1.69, 9.18], [-4.31, 4.56, 9.29], [-1.24, 1.62, 9.3], [-3.82, 6.86, 10.67], [-1.82, 3.97, 10.72], [-1.27, 6.76, 10.83], [-5.06, 1.26, 10.98], [-5.1, 5.09, 11.13], [-4.37, 3.1, 11.58], [-1.83, 1.59, 12.04], [-2.53, 6.93, 12.55], [-2.53, 3.4, 12.67], [-3.81, 5.25, 12.8], [-4.38, 0.7, 12.89], [-1.27, 5.11, 12.93], [-3.81, 3.08, 14.34], [-1.83, 0.18, 14.38], [-1.27, 2.94, 14.47], [-5.08, 4.8, 14.6], [-5.08, 1.26, 14.72], [-4.38, 6.6, 15.24], [-1.83, 5.1, 15.69], [-2.53, 3.13, 16.2], [-2.53, 6.9, 16.33], [-3.81, 1.45, 16.45], [-4.38, 4.2, 16.55], [-1.27, 1.31, 16.58], [-3.81, 6.58, 18.0], [-1.83, 3.69, 18.03], [-1.27, 6.45, 18.12], [-5.08, 0.99, 18.25], [-5.08, 4.77, 18.38], [-4.38, 2.8, 18.89], [-1.81, 1.32, 19.34], [-2.53, 6.66, 19.86], [-2.55, 3.11, 20.0], [-3.83, 4.98, 20.07], [-4.28, 0.51, 20.28], [-1.28, 4.78, 20.25], [-3.78, 3.05, 21.93], [-1.72, 7.13, 21.65], [-1.22, 2.58, 21.74], [-5.17, 4.6, 21.81], [-5.05, 0.97, 22.18], [-4.26, 6.24, 22.57], [-1.72, 4.75, 23.12], [-2.3, 2.68, 23.52], [-2.51, 6.58, 23.57], [-3.69, 1.18, 23.74], [-3.29, 5.91, 25.36], [-1.21, 0.91, 23.95], [-8.96, 3.36, 7.07], [-6.73, 0.46, 7.1], [-6.32, 3.26, 7.28], [-10.13, 4.95, 7.52], [-0.07, 1.58, 7.55], [-9.32, 6.87, 7.61], [-6.86, 5.37, 8.43], [-7.62, 3.38, 8.85], [-7.6, 7.21, 8.87], [-8.89, 1.69, 9.18], [-9.4, 4.56, 9.29], [-6.33, 1.62, 9.3], [-8.91, 6.86, 10.67], [-6.91, 3.97, 10.72], [-6.36, 6.76, 10.83], [-10.14, 1.26, 10.98], [-0.02, 5.09, 11.13], [-9.46, 3.1, 11.58], [-6.92, 1.59, 12.04], [-7.62, 6.93, 12.55], [-7.62, 3.4, 12.67], [-8.9, 5.25, 12.8], [-9.46, 0.7, 12.89], [-6.36, 5.11, 12.93], [-8.9, 3.08, 14.34], [-6.92, 0.18, 14.38], [-6.36, 2.94, 14.47], [-10.16, 4.8, 14.6], [-10.16, 1.26, 14.72], [-9.46, 6.6, 15.24], [-6.92, 5.1, 15.69], [-7.62, 3.13, 16.2], [-7.62, 6.9, 16.33], [-8.9, 1.45, 16.45], [-9.46, 4.2, 16.55], [-6.36, 1.31, 16.58], [-8.9, 6.58, 18.0], [-6.92, 3.69, 18.03], [-6.36, 6.45, 18.12], [-10.16, 0.99, 18.25], [-10.16, 4.77, 18.38], [-9.46, 2.8, 18.89], [-6.9, 1.28, 19.33], [-7.64, 6.63, 19.84], [-7.64, 3.06, 19.94], [-8.89, 4.95, 20.08], [-9.4, 0.43, 20.19], [-6.38, 4.78, 20.21], [-8.85, 2.76, 21.59], [-6.73, 7.05, 21.63], [-6.3, 2.65, 21.78], [-10.12, 4.44, 21.96], [-10.11, 0.93, 22.05], [-9.35, 6.27, 22.44], [-6.61, 4.82, 23.27], [-7.59, 2.8, 23.49], [-7.67, 6.66, 23.55], [-8.79, 1.13, 23.6], [-9.34, 3.81, 23.78], [-6.31, 0.87, 23.93], [-1.88, 3.46, 39.02], [-2.62, 0.96, 37.77], [-2.49, 4.51, 37.73], [-1.0, 5.8, 37.7], [-3.54, 5.88, 36.49], [-1.86, 3.44, 36.27], [-0.98, 5.88, 34.94], [-4.36, 7.05, 34.98], [-2.65, 0.95, 35.02], [-1.81, 3.39, 33.6], [-3.5, 5.83, 33.6], [-2.65, 0.96, 32.21], [-2.65, 4.61, 32.21], [-0.96, 5.83, 32.21], [-3.5, 5.82, 30.83], [-1.79, 3.39, 30.82], [-0.97, 5.84, 29.48], [-4.34, 7.01, 29.4], [-2.65, 0.96, 29.41], [-1.81, 3.42, 28.09], [-3.47, 5.83, 28.08], [-2.68, 0.99, 26.67], [-2.64, 4.63, 26.75], [-0.87, 5.83, 26.72], [-1.99, 3.28, 25.41], [-5.27, 1.03, 39.02], [-6.01, 5.84, 37.77], [-5.88, 2.07, 37.73], [-4.39, 3.36, 37.7], [-6.93, 3.44, 36.49], [-5.25, 1.0, 36.27], [-4.37, 3.45, 34.94], [-7.75, 4.61, 34.98], [-6.04, 5.82, 35.02], [-5.2, 0.96, 33.6], [-6.89, 3.39, 33.6], [-6.04, 5.83, 32.21], [-6.04, 2.17, 32.21], [-4.35, 3.39, 32.21], [-6.89, 3.38, 30.84], [-5.21, 0.96, 30.79], [-4.32, 3.37, 29.48], [-7.74, 4.59, 29.44], [-6.03, 5.81, 29.4], [-5.18, 0.89, 27.95], [-6.88, 3.37, 28.12], [-5.89, 5.64, 26.46], [-6.19, 2.21, 26.82], [-4.41, 3.4, 26.74], [-7.02, 3.23, 25.42], [-8.66, 5.9, 39.02], [-9.4, 3.4, 37.77], [-9.27, 6.94, 37.73], [-7.78, 0.92, 37.7], [-0.15, 1.0, 36.49], [-8.64, 5.88, 36.27], [-7.76, 1.01, 34.94], [-0.97, 2.18, 34.98], [-9.43, 3.39, 35.02], [-8.59, 5.83, 33.6], [-0.11, 0.96, 33.6], [-9.43, 3.39, 32.21], [-9.43, 7.05, 32.21], [-7.74, 0.96, 32.21], [-0.09, 0.93, 30.8], [-8.58, 5.82, 30.82], [-7.73, 0.94, 29.51], [-0.94, 2.21, 29.39], [-9.43, 3.39, 29.41], [-8.57, 5.82, 28.09], [-0.13, 1.0, 27.96], [-9.56, 3.57, 26.35], [-9.3, 7.0, 26.82], [-7.76, 0.98, 26.82], [-8.35, 6.09, 25.39]], "largest_force_eV_per_A": 0.058}, "notes_on_the_results": {"warnings": ["The joined cell has rearranged, moving an atom of O in ZrO₂ by 2.7 Å and an atom of O in BaMoO₃ by 2.9 Å, and another search could end elsewhere.", "The crystals have begun to react or mix, and the values include that. These atoms have lost at least half of their shortest bonds to their own crystal, and are bonded to the other: 1 O of ZrO₂ (from Zr to Mo)."]}, "run_times": ["structure search with the learned potential PET-MAD and D3 (195 atoms): 750 s on 16 vCPUs (AMD EPYC).", "r²SCAN+rVV10 potentials and edges of a bulk crystal in our DFT code (12 atoms): 8 s on 16 vCPUs (Intel Xeon).", "HSE06 band edges of a bulk crystal in our DFT code (12 atoms): 8 s on 16 vCPUs (AMD EPYC).", "r²SCAN+rVV10 relaxation of a slab in our DFT code, 5 runs (75 to 195 atoms): 49 to 477 s each on 16 vCPUs (AMD EPYC, Intel Xeon).", "r²SCAN+rVV10 single point of a slab in our DFT code, 2 runs (195 atoms): 232 to 282 s each on 60 vCPUs (Intel Xeon).", "r²SCAN+rVV10 single point of a slab in our DFT code, 3 runs (75 to 120 atoms): 58 to 155 s each on 16 vCPUs (AMD EPYC, Intel Xeon)."]}